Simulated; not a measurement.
{"formula": "BaPdAl9", "space_group": "P6_3/mmc", "property": "orbital make-up of the electronic states", "method": {"name": "r²SCAN, with Löwdin's projections of the states", "program": "our DFT code", "known_error": "In our tests on 61 crystals, our DFT code and VASP agreed within 0.05 eV on a centre and 1 point on a share nine times in ten, but another choice of orbitals often changes a share by 10 to 60% of itself, and typically moves a centre by 0.1 eV, or by 0.3 for an early metal's d and 0.7 for a metal's p."}, "notes": ["Our DFT code projects the states on free atoms' orbitals, made orthogonal by Löwdin's method, and our own script averages over energy, so counts and shares are approximate.", "A shell's centre is the mean energy of the middle 80% of its filled states, over all its element's atoms, and its marks are the means around their 10% and 90% points. Its count includes its share of the bonds, so a formally empty shell has one too.", "Energies are from the Fermi level, and states are counted down to −12 eV, or −17 for Ba 5p and Al 3p. A shell may have gaps between its marks, so its centre is a mean and needn't be a level. Weight in a distant band can pull a mark far out, and the centre too.", "Densities of states are of both spins, and are converged to about 5%, except beside narrow peaks and in dips. Those at the Fermi level are averaged over about 0.1 eV, so beside a steep edge they take in its tail.", "The rest of the states lies in shells that aren't named, such as most elements' outer s, or in no orbital, as between the atoms. Most metals' empty p shells aren't projected on, so their neighbours' counts and shares take in part of that weight.", "The empty d shell of Ba is projected on for the shares, and not for the counts.", "The d shell of Ba is wide enough to take in part of the neighbours' states, so its weight at the Fermi level can be too high.", "These states are calculated without spin–orbit coupling, which would split Ba 5p."], "values": {"filled_shells": {"Ba 5p": {"electrons_per_atom": 5.9, "centre_eV": -13.8, "lower_mark_eV": -14.0, "upper_mark_eV": -12.3}, "Pd 4d": {"electrons_per_atom": 9.3, "centre_eV": -5.01, "lower_mark_eV": -6.1, "upper_mark_eV": -3.3}, "Al 3p": {"electrons_per_atom": 2.2, "centre_eV": -3.72, "lower_mark_eV": -8.2, "upper_mark_eV": -0.8}}, "states_at_the_fermi_level_per_eV_per_atom": 0.28, "mean_states_per_eV_per_atom_in_ranges_from_the_fermi_level": {"−1.5 to 0 eV": 0.33, "−0.3 to 0 eV": 0.33, "0 to 0.3 eV": 0.31, "0 to 1.5 eV": 0.36}, "shares_at_the_fermi_level_percent": {"Al 3p": 57, "Ba 5d": 11, "Pd 4d": 3, "the rest": 28}, "states_at_the_fermi_level_per_eV_per_atom_of_its_element": {"Ba 5d": 0.34, "Pd 4d": 0.11, "Al 3p": 0.2}}, "structure": {"cell": {"a": 7.653, "c": 8.311}, "sites": [["Ba", "2b", 0, 0, 0.25], ["Pd", "2c", "1/3", "2/3", 0.25], ["Al", "6h", 0.5274, 0.0548, 0.25], ["Al", "12k", 0.21, 0.42, 0.0076]], "relaxed_in": "r²SCAN", "starting_structure": "a guess, made by putting other elements into another crystal's structure, and relaxing or resizing it with learned potentials"}, "ground_state": {"method": "r²SCAN", "program": "our DFT code", "energy_above_hull_meV_per_atom": 7, "magnetic_order": "none"}, "notes_on_the_results": {"notes": ["Within 1.5 eV of the Fermi level the density of states, per eV and atom and averaged over about 0.1 eV, is highest (0.57) at +0.80 eV. It stays above half of that from +0.08 to +1.08 eV. Within 1.5 eV of the Fermi level it is lowest (0.21) at +1.30 eV."]}, "run_times": {"this_property": ["Our DFT code, r²SCAN single point with density of states, 2 runs (22 atoms, 180 k-points, 800-point k-mesh for the density of states): 25 s each on 16 vCPUs (AMD EPYC).", "Of these, the runs added for the analysis of the shells (methods run: r²SCAN) used 6.7 vCPU-minutes.", "Of these, the runs added for the analysis of the Fermi level (methods run: r²SCAN) used 6.7 vCPU-minutes.", "A calculation may also rest on runs that weren't added for it."]}}